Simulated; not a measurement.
{"series": "Paramagnetic pairs with N on a site of O in crystalline InGaZnO₄, with Ga and Zn ordered in rows, at the charge +3", "what_changes": "its partner (a small v is a vacancy)", "about": "These values are gathered from the members' own records, and the series may have further members that aren't given here. A pair of members is compared in the methods that have both. The methods disagree on it if two put it in opposite orders, each by more than any stated margin, and it's otherwise too close to tell if one is within that margin. Signs are counted likewise. A percentage is null where the mean size is within the margin. Agreement between methods doesn't show that they're right.", "quantities": [{"quantity": "the principal hyperfine coupling of ⁶⁹Ga, for the shell and along the axis where it's largest in HSE06, in MHz", "methods_and_checks": ["These are calculated by DFT in VASP, in HSE06, a dielectric-dependent PBE0, r²SCAN and PBEsol, all at HSE06's static structure, with no spin–orbit coupling. Even in the hybrids, a small isotropic part can be off by tens of per cent or more for that reason, as each record's tests on radicals show. Each cell has one k-point. For the same spin density a coupling goes as 1/S. Against measured couplings, HSE06's median error in size was 7% for nuclei other than transition-metal guests' own, which passed our check, and 39% for those, which missed it: d³ and d⁵ ions were too small, and the d⁷ and d⁸ ions of Co, Ni and Cu too large."], "members": [{"member": "Li_Zn, S = 1/2", "note": "on site 1 of O's 4 kinds (2 Ga and 2 Zn at a mean 1.99 Å in the crystal)", "HSE06": 61.3, "DD-PBE0": 61.9, "r²SCAN": 72.2, "PBEsol": 78.1}, {"member": "N_O, S = 1/2", "note": "on site 1 of O's 4 kinds (2 Ga and 2 Zn at a mean 1.99 Å in the crystal) and site 2 of O's 4 kinds (1 Ga and 3 In at a mean 2.15 Å in the crystal)", "HSE06": 350.0, "DD-PBE0": 349.0, "r²SCAN": 378.0, "PBEsol": 366.0}, {"member": "Zn_Ga, S = 1/2", "note": "on site 2 of O's 4 kinds (1 Ga and 3 In at a mean 2.15 Å in the crystal)", "HSE06": 1.42, "DD-PBE0": 1.44, "r²SCAN": 1.68, "PBEsol": 1.76}], "agreement": {"margin": 1.0, "all methods": {"on_each_member's_sign": {"agree": 3, "disagree": 0}, "on_each_pair's_order": {"agree": 3, "disagree": 0}}, "DD-PBE0 against HSE06": {"on_each_member's_sign": {"agree": 3, "disagree": 0}, "on_each_pair's_order": {"agree": 3, "disagree": 0}, "mean_difference": -0.127, "mean_absolute_difference_as_percent_of_the_mean_size": 0.4, "mean_absolute_difference_in_changes_between_members_as_percent_of_their_mean_size": 0.5}, "r²SCAN against HSE06": {"on_each_member's_sign": {"agree": 3, "disagree": 0}, "on_each_pair's_order": {"agree": 3, "disagree": 0}, "mean_difference": 13.1, "mean_absolute_difference_as_percent_of_the_mean_size": 9.5, "mean_absolute_difference_in_changes_between_members_as_percent_of_their_mean_size": 8.0}, "PBEsol against HSE06": {"on_each_member's_sign": {"agree": 3, "disagree": 0}, "on_each_pair's_order": {"agree": 3, "disagree": 0}, "mean_difference": 11.0, "mean_absolute_difference_as_percent_of_the_mean_size": 8.0, "mean_absolute_difference_in_changes_between_members_as_percent_of_their_mean_size": 4.7}}}, {"quantity": "the principal hyperfine coupling of ¹¹⁵In, for the shell and along the axis where it's largest in HSE06, in MHz", "methods_and_checks": ["These are calculated by DFT in VASP, in HSE06, a dielectric-dependent PBE0, r²SCAN and PBEsol, all at HSE06's static structure, with no spin–orbit coupling. Even in the hybrids, a small isotropic part can be off by tens of per cent or more for that reason, as each record's tests on radicals show. Each cell has one k-point. For the same spin density a coupling goes as 1/S. Against measured couplings, HSE06's median error in size was 7% for nuclei other than transition-metal guests' own, which passed our check, and 39% for those, which missed it: d³ and d⁵ ions were too small, and the d⁷ and d⁸ ions of Co, Ni and Cu too large."], "members": [{"member": "Li_Zn, S = 1/2", "note": "on site 1 of O's 4 kinds (2 Ga and 2 Zn at a mean 1.99 Å in the crystal)", "HSE06": 45.5, "DD-PBE0": 45.5, "r²SCAN": 54.6, "PBEsol": 70.5}, {"member": "N_O, S = 1/2", "note": "on site 1 of O's 4 kinds (2 Ga and 2 Zn at a mean 1.99 Å in the crystal) and site 2 of O's 4 kinds (1 Ga and 3 In at a mean 2.15 Å in the crystal)", "HSE06": 152.0, "DD-PBE0": 150.0, "r²SCAN": 161.0, "PBEsol": 199.0}, {"member": "Zn_Ga, S = 1/2", "note": "on site 2 of O's 4 kinds (1 Ga and 3 In at a mean 2.15 Å in the crystal)", "HSE06": 74.4, "DD-PBE0": 74.5, "r²SCAN": 76.9, "PBEsol": 139.0}], "agreement": {"margin": 1.0, "all methods": {"on_each_member's_sign": {"agree": 3, "disagree": 0}, "on_each_pair's_order": {"agree": 3, "disagree": 0}}, "DD-PBE0 against HSE06": {"on_each_member's_sign": {"agree": 3, "disagree": 0}, "on_each_pair's_order": {"agree": 3, "disagree": 0}, "mean_difference": -0.633, "mean_absolute_difference_as_percent_of_the_mean_size": 0.8, "mean_absolute_difference_in_changes_between_members_as_percent_of_their_mean_size": 2.0}, "r²SCAN against HSE06": {"on_each_member's_sign": {"agree": 3, "disagree": 0}, "on_each_pair's_order": {"agree": 3, "disagree": 0}, "mean_difference": 6.87, "mean_absolute_difference_as_percent_of_the_mean_size": 7.6, "mean_absolute_difference_in_changes_between_members_as_percent_of_their_mean_size": 6.2}, "PBEsol against HSE06": {"on_each_member's_sign": {"agree": 3, "disagree": 0}, "on_each_pair's_order": {"agree": 3, "disagree": 0}, "mean_difference": 45.5, "mean_absolute_difference_as_percent_of_the_mean_size": 50.2, "mean_absolute_difference_in_changes_between_members_as_percent_of_their_mean_size": 37.2}}}, {"quantity": "the principal hyperfine coupling of ¹⁷O, for the shell and along the axis where it's largest in HSE06, in MHz", "methods_and_checks": ["These are calculated by DFT in VASP, in HSE06, a dielectric-dependent PBE0, r²SCAN and PBEsol, all at HSE06's static structure, with no spin–orbit coupling. Even in the hybrids, a small isotropic part can be off by tens of per cent or more for that reason, as each record's tests on radicals show. Each cell has one k-point. For the same spin density a coupling goes as 1/S. Against measured couplings, HSE06's median error in size was 7% for nuclei other than transition-metal guests' own, which passed our check, and 39% for those, which missed it: d³ and d⁵ ions were too small, and the d⁷ and d⁸ ions of Co, Ni and Cu too large."], "members": [{"member": "Li_Zn, S = 1/2", "note": "on site 1 of O's 4 kinds (2 Ga and 2 Zn at a mean 1.99 Å in the crystal)", "HSE06": -92.7, "DD-PBE0": -92.3, "r²SCAN": -102.0, "PBEsol": -77.9}, {"member": "N_O, S = 1/2", "note": "on site 1 of O's 4 kinds (2 Ga and 2 Zn at a mean 1.99 Å in the crystal) and site 2 of O's 4 kinds (1 Ga and 3 In at a mean 2.15 Å in the crystal)", "HSE06": -10.2, "DD-PBE0": -10.2, "r²SCAN": -11.9, "PBEsol": -9.89}, {"member": "Zn_Ga, S = 1/2", "note": "on site 2 of O's 4 kinds (1 Ga and 3 In at a mean 2.15 Å in the crystal)", "HSE06": -84.9, "DD-PBE0": -84.5, "r²SCAN": -92.0, "PBEsol": -71.0}], "agreement": {"margin": 1.0, "all methods": {"on_each_member's_sign": {"agree": 3, "disagree": 0}, "on_each_pair's_order": {"agree": 3, "disagree": 0}}, "DD-PBE0 against HSE06": {"on_each_member's_sign": {"agree": 3, "disagree": 0}, "on_each_pair's_order": {"agree": 3, "disagree": 0}, "mean_difference": 0.267, "mean_absolute_difference_as_percent_of_the_mean_size": 0.4, "mean_absolute_difference_in_changes_between_members_as_percent_of_their_mean_size": 0.5}, "r²SCAN against HSE06": {"on_each_member's_sign": {"agree": 3, "disagree": 0}, "on_each_pair's_order": {"agree": 3, "disagree": 0}, "mean_difference": -6.03, "mean_absolute_difference_as_percent_of_the_mean_size": 9.6, "mean_absolute_difference_in_changes_between_members_as_percent_of_their_mean_size": 9.2}, "PBEsol against HSE06": {"on_each_member's_sign": {"agree": 3, "disagree": 0}, "on_each_pair's_order": {"agree": 3, "disagree": 0}, "mean_difference": 9.67, "mean_absolute_difference_as_percent_of_the_mean_size": 15.4, "mean_absolute_difference_in_changes_between_members_as_percent_of_their_mean_size": 17.6}}}, {"quantity": "the principal hyperfine coupling of ⁶⁷Zn, for the shell and along the axis where it's largest in HSE06, in MHz", "methods_and_checks": ["These are calculated by DFT in VASP, in HSE06, a dielectric-dependent PBE0, r²SCAN and PBEsol, all at HSE06's static structure, with no spin–orbit coupling. Even in the hybrids, a small isotropic part can be off by tens of per cent or more for that reason, as each record's tests on radicals show. Each cell has one k-point. For the same spin density a coupling goes as 1/S. Against measured couplings, HSE06's median error in size was 7% for nuclei other than transition-metal guests' own, which passed our check, and 39% for those, which missed it: d³ and d⁵ ions were too small, and the d⁷ and d⁸ ions of Co, Ni and Cu too large."], "members": [{"member": "Li_Zn, S = 1/2", "note": "on site 1 of O's 4 kinds (2 Ga and 2 Zn at a mean 1.99 Å in the crystal)", "HSE06": -1.57, "DD-PBE0": -1.58, "r²SCAN": -1.51, "PBEsol": -0.78}, {"member": "N_O, S = 1/2", "note": "on site 1 of O's 4 kinds (2 Ga and 2 Zn at a mean 1.99 Å in the crystal) and site 2 of O's 4 kinds (1 Ga and 3 In at a mean 2.15 Å in the crystal)", "HSE06": 6.19, "DD-PBE0": 6.18, "r²SCAN": 8.78, "PBEsol": 13.8}, {"member": "Zn_Ga, S = 1/2", "note": "on site 2 of O's 4 kinds (1 Ga and 3 In at a mean 2.15 Å in the crystal)", "HSE06": 14.8, "DD-PBE0": 14.9, "r²SCAN": 18.4, "PBEsol": 22.8}], "agreement": {"margin": 1.0, "all methods": {"on_each_member's_sign": {"agree": 2, "disagree": 0, "too_close_to_tell": 1}, "on_each_pair's_order": {"agree": 3, "disagree": 0}}, "DD-PBE0 against HSE06": {"on_each_member's_sign": {"agree": 3, "disagree": 0}, "on_each_pair's_order": {"agree": 3, "disagree": 0}, "mean_difference": 0.0267, "mean_absolute_difference_as_percent_of_the_mean_size": 0.5, "mean_absolute_difference_in_changes_between_members_as_percent_of_their_mean_size": 0.7}, "r²SCAN against HSE06": {"on_each_member's_sign": {"agree": 3, "disagree": 0}, "on_each_pair's_order": {"agree": 3, "disagree": 0}, "mean_difference": 2.08, "mean_absolute_difference_as_percent_of_the_mean_size": 27.7, "mean_absolute_difference_in_changes_between_members_as_percent_of_their_mean_size": 21.6}, "PBEsol against HSE06": {"on_each_member's_sign": {"agree": 2, "disagree": 0, "too_close_to_tell": 1}, "on_each_pair's_order": {"agree": 3, "disagree": 0}, "mean_difference": 5.47, "mean_absolute_difference_as_percent_of_the_mean_size": 72.7, "mean_absolute_difference_in_changes_between_members_as_percent_of_their_mean_size": 44.0}}}]}